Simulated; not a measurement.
{"property": "nucleation of a metal on a surface: a small cluster, flat against heaped", "metal": "W", "atoms": 6, "substrate": "bare RuAl(110)", "series": ["W clusters on bare RuAl(110), by the number of atoms", "Clusters of 6 atoms on bare RuAl(110), by the metal", "Clusters of 6 W atoms, by the substrate"], "slab": "The slab was cut from the bulk crystal, with 4 atomic layers. The lowest 2 are held at the bulk's places. Its cell has 64 atoms. In r²SCAN+rVV10 this slab is slightly lower with weak magnetic moments, which may be an artefact of the functional.", "method": "Plane-wave PAW DFT, with a dipole correction, a 3×3 k-mesh and 0.15 eV of Gaussian smearing, from which the energies are extrapolated to none. PBEsol (cutoff 420 eV) chose the structures. r²SCAN+rVV10 (450 eV) and RPBE (420 eV) relaxed those again wherever they give a value, with no wider search. All are on r²SCAN+rVV10's lattice. In the DFT code each final energy had a search for lower electronic states with collinear spins, which doesn't try every magnetic order. There is no spin–orbit, zero-point or thermal term, and no vibrations were calculated. The free atom is in each method's lowest state, which needn't be the real atom's.", "search": "The learned potentials PET-MAD-S v1.6.0 and PET-OMat-S v1.0.0 (with D3) and a third one relaxed 490 random, grown and altered starts, and any that split or came within 4.3 Å of its periodic image was dropped. PBEsol at 420 eV on a 2×2 k-mesh shifted off Γ began to relax 21 of their low structures, and went on with 6, of which 3 had the full settings. A potential also chose some of the relaxations' steps, but every structure here ends on DFT's own forces (at most 0.06 eV/Å, or 0.08 in the other relaxed methods).", "definitions": "A cluster is heaped if an atom sits on top of others, or stands over 1.2 Å above one and clearly further from the slab, so an upright one counts. Any other is called flat, and can be tilted, puckered or even three-dimensional. Either may be a saddle. One under which a bond of the slab has parted counts apart, as reacted. Reactions, alloying and defects weren't searched for. But for their difference, the energies are of the lower of flat and heaped, and a positive binding is a gain.", "known_errors": "This method missed our own marks against measurements. In r²SCAN+rVV10, dimers' binding on metals had a median error of 47% (0.09 eV; always guessing the measured median gives 34%), too strong in 6 of 14, with the right sign in 10 of 11 changes over 0.1 eV. Lone atoms' binding, nearly all on metals, had a median error of 26% (0.53 eV; always guessing the measured median gives 15%), too strong in 21 of 26, with the right sign in 48 of 62 changes over 0.1 eV. Whether the flat cluster of six is the lower gave the observed wetting in 50 of 59 pairs, and wrongly said 'wets' in 9 and 'does not wet' in 0, while guessing that metals alone are wetted gets 50. No nitride, silica or passivated face was among these. A search of twice the effort from another seed, on 25 random pairs of this sort, ended over 0.1 eV lower for 8 of 129 structures and as much higher for 1 (by at most 1.2 eV, or 11% of that one's binding against free atoms). It found 6 forms that the first hadn't, and missed 3. With a denser mesh (and a metal one layer thicker) or a wider sheet, the binding per atom of 12 clusters of four against free atoms moved by at most 0.09 eV (2%). Heaped less flat moved by at most 0.11 eV (10% of its mean size), but for one case whose new search missed the lowest heap, by 2.0 eV.", "doubts": ["Some of these results are doubtful; see the notes after them."], "energies_eV": {"heaped less flat, for the whole cluster (positive if flat is lower)": {"PBEsol": 0.03, "r²SCAN+rVV10": 0.16, "RPBE": -0.16}, "binding per atom, against lone adatoms": {"PBEsol": 0.41, "r²SCAN+rVV10": 0.48, "RPBE": 0.49}, "binding of the last atom, against a lone adatom": {"PBEsol": 0.22, "r²SCAN+rVV10": 0.47, "RPBE": 0.3}, "energy per atom over the bulk metal": {"PBEsol": 1.54, "r²SCAN+rVV10": 1.62, "RPBE": 1.46}, "binding per atom, against free atoms": {"PBEsol": 7.61, "r²SCAN+rVV10": 6.73, "RPBE": 6.2}, "binding against two clusters, of 4 and 2 atoms": {"PBEsol": 1.21, "r²SCAN+rVV10": 1.4, "RPBE": 1.18}, "binding against two clusters, of 3 and 3 atoms": {"PBEsol": 1.59, "r²SCAN+rVV10": 1.7, "RPBE": 1.46}}, "agreement_on_the_sign": {"heaped less flat, for the whole cluster (positive if flat is lower)": "the methods disagree", "binding per atom, against lone adatoms": "all 3 methods agree"}, "structures_in_PBEsol": {"surface_cell_ang": [[11.91, 0.0], [-5.95, 8.42]], "flat": {"shape": "planar", "raised_atoms": 0, "distances_between_neighbours_ang": [2.41, 2.41, 2.43, 2.43, 2.61, 2.61, 2.97, 3.05, 3.05], "each_atom's_nearest_in_the_slab_ang": ["Ru 2.38, Ru 2.41, Al 2.71", "Al 2.70, Al 2.70, Ru 2.96, Ru 2.99", "Al 2.70, Al 2.71, Ru 2.96, Ru 2.99", "Ru 2.62, Ru 2.62, Al 2.95", "Ru 2.38, Ru 2.41, Al 2.71", "Ru 2.37, Ru 2.37"], "heights_over_the_clean_slab's_highest_atom_but_H_ang": [1.88, 2.17, 2.17, 2.16, 1.88, 1.93], "largest_move_of_a_slab_atom_but_H_ang": 0.13, "bader_charge_e": -0.41, "atoms'_Hirshfeld_moments_muB": [0.0, 0.0, 0.0, 0.0, 0.0, 0.0], "moment_of_the_cell_muB": 0.0, "work_function_eV": 4.19, "binding_within_the_cluster_lifted_off_and_frozen_eV": 22.46, "binding_of_that_frozen_cluster_to_the_slab_eV": 23.17, "distance_to_its_periodic_image_ang": 5.3, "atoms_from_its_middle_ang": ["W 3.04 -1.27 -0.15", "W 1.49 0.57 0.14", "W -1.49 0.58 0.14", "W 0.00 -1.32 0.13", "W -3.04 -1.27 -0.15", "W 0.00 2.71 -0.10"], "nearest_slab_atoms_ang": ["Ru -1.51 2.69 -1.93", "Ru 1.51 2.69 -1.93", "Ru -4.51 -1.48 -2.00", "Ru 4.51 -1.48 -2.00", "Ru -1.51 -1.52 -2.00", "Ru 1.51 -1.52 -2.00", "Al 0.00 0.57 -2.12", "Al 3.08 0.67 -2.05", "Al -3.08 0.67 -2.05", "Al 0.00 4.85 -1.98", "Al 3.00 -3.62 -1.98", "Al -3.00 -3.62 -1.98", "Al 0.00 -3.62 -2.03"]}, "heaped": {"shape": "three-dimensional", "raised_atoms": 1, "distances_between_neighbours_ang": [2.39, 2.39, 2.52, 2.52, 2.58, 2.66, 2.67, 2.67, 2.83, 2.83], "each_atom's_nearest_in_the_slab_ang": ["Ru 2.42, Ru 2.48", "Al 2.63, Al 2.85", "Ru 2.42, Ru 2.48", "Ru 2.53, Ru 2.54, Al 2.56", "Ru 2.53, Ru 2.54, Al 2.56", "Al 3.64"], "heights_over_the_clean_slab's_highest_atom_but_H_ang": [1.96, 2.26, 1.96, 1.94, 1.94, 3.36], "largest_move_of_a_slab_atom_but_H_ang": 0.27, "bader_charge_e": 0.04, "atoms'_Hirshfeld_moments_muB": [0.0, 0.0, 0.0, 0.0, 0.0, 0.0], "moment_of_the_cell_muB": 0.0, "work_function_eV": 4.02, "binding_within_the_cluster_lifted_off_and_frozen_eV": 26.32, "binding_of_that_frozen_cluster_to_the_slab_eV": 19.28, "distance_to_its_periodic_image_ang": 6.1, "atoms_from_its_middle_ang": ["W 0.88 -1.98 -0.28", "W 2.19 0.00 0.02", "W 0.88 1.98 -0.28", "W -1.86 1.29 -0.30", "W -1.86 -1.29 -0.30", "W -0.23 0.00 1.13"], "nearest_slab_atoms_ang": ["Ru -0.49 2.14 -2.26", "Ru -0.49 -2.14 -2.26", "Ru 2.51 -2.14 -2.15", "Ru 2.50 2.14 -2.15", "Ru -3.40 -2.09 -2.14", "Ru -3.40 2.09 -2.14", "Al -1.97 0.00 -2.51", "Al 0.98 0.00 -2.31", "Al 3.96 0.00 -2.20", "Al 1.02 4.29 -2.20", "Al 1.02 -4.29 -2.20"]}}, "lone_adatom": {"binding_against_the_free_atom_eV": {"PBEsol": 7.19, "r²SCAN+rVV10": 6.25, "RPBE": 5.7}, "in_PBEsol": {"each_atom's_nearest_in_the_slab_ang": ["Ru 2.26, Ru 2.26"], "heights_over_the_clean_slab's_highest_atom_but_H_ang": [1.64], "largest_move_of_a_slab_atom_but_H_ang": 0.13, "bader_charge_e": -0.17, "atoms'_Hirshfeld_moments_muB": [0.0], "moment_of_the_cell_muB": 0.0, "work_function_eV": 4.24}}, "free_atom's_unpaired_electrons": {"PBEsol": 6.0, "r²SCAN+rVV10": 6.0, "RPBE": 6.0}, "bulk_metal_cohesive_energy_eV": {"PBEsol": 9.14, "r²SCAN+rVV10": 8.35, "RPBE": 7.65}, "clean_slab_in_PBEsol": {"work_function_eV": 4.78}, "other_runs": "Those of the lone adatom, the clean slab and the other references are in this pair's record of two atoms, and each smaller cluster's in its own.", "notes_on_the_results": {"doubts": ["The program questioned the state or energy of the lone adatom in r²SCAN+rVV10 (unconfirmed_state), the heaped cluster in r²SCAN+rVV10 (unconfirmed_state) and the clean slab in r²SCAN+rVV10 (lower_energy_magnetic_state).", "The clean slab is magnetic in r²SCAN+rVV10, which may be an artefact, and the energies there include whatever of that magnetism the metal quenches."]}, "run_times": ["relaxations with a learned potential, and not DFT, 5 runs (70 atoms): 1 to 20 s each on one shared H100.", "search for a cluster's structures on the learned potential PET-MAD-S v1.6.0 (70 atoms): 378 s on 8 vCPUs (Intel Xeon).", "search for a cluster's structures on the learned potential PET-OMat-S v1.0.0 (70 atoms): 362 s on 8 vCPUs (AMD EPYC).", "PBEsol points of a first look at a cluster, in the DFT code, 10 runs (70 atoms): 81 to 314 s each on 8 vCPUs (AMD EPYC, AMD EPYC 9755, Intel Xeon).", "PBEsol points of a first look at a cluster (first steps chosen on PET-MAD-S v1.6.0, corrected to them), in the DFT code, 6 runs (70 atoms): 114 to 247 s each on 8 vCPUs (AMD EPYC 9755, Intel Xeon).", "PBEsol points of a first look at a cluster (first steps chosen on PET-OMat-S v1.0.0, corrected to them), in the DFT code, 5 runs (70 atoms): 78 to 282 s each on 8 vCPUs (AMD EPYC, AMD EPYC 9755, Intel Xeon).", "PBEsol points that relax a cluster (first steps chosen on PET-MAD-S v1.6.0, corrected to them), in the DFT code, 2 runs (70 atoms): 74 to 106 s each on 8 vCPUs (AMD EPYC, Intel Xeon).", "PBEsol points that relax a cluster, with the search for lower states (first steps chosen on PET-MAD-S v1.6.0, corrected to them), in the DFT code, 3 runs (70 atoms): 245 to 519 s each on 16 vCPUs (AMD EPYC, Intel Xeon).", "r²SCAN+rVV10 points that relax a cluster, with the search for lower states (first steps chosen on PET-MAD-S v1.6.0, corrected to them), in the DFT code, 2 runs (70 atoms): 1,061 to 3,569 s each on 16 vCPUs (AMD EPYC, Intel Xeon).", "RPBE points that relax a cluster, with the search for lower states (first steps chosen on PET-MAD-S v1.6.0, corrected to them), in the DFT code, 2 runs (70 atoms): 257 to 568 s each on 16 vCPUs (AMD EPYC, Intel Xeon).", "PBEsol single points of a cluster lifted off its slab, with the search for lower states, in the DFT code, 2 runs (6 atoms): 65 to 103 s each on 8 vCPUs (AMD EPYC 9755)."]}